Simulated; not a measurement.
{"series": "Reactions of TiCpCl3 in the gas: abstraction at Ti–Cl", "what_changes": "the other molecule", "about": "These values are gathered from the members' own records, and the series may have further members that aren't given here. A pair of members is compared in the methods that have both. The methods disagree on it if two put it in opposite orders, each by more than any stated margin, and it's otherwise too close to tell if one is within that margin. Signs are counted likewise. A percentage is null where the mean size is within the margin. Agreement between methods doesn't show that they're right.", "quantities": [{"quantity": "the reaction's enthalpy at 298 K, in kJ/mol", "methods_and_checks": ["Single points in def2-TZVPD in PySCF, on ωB97X-D3(BJ) structures (or in a few cases ωB97X-V's) that the learned potential OrbMol-v2 proposed, with harmonic thermal terms. Each is one reaction of free molecules in the gas, which was listed by rule, and the pair may react faster in another way. Against measurements on small molecules, ωB97M-V missed three of our five marks. Its reaction enthalpies are off by 7 kJ/mol on average (8%) in 27 cases with no transition metal, which passed, and by 20 (24%) in 14 with one, which missed. Its 16 rates of abstraction are off threefold on average, which passed. Its 12 other rates are off twentyfold, and their changes between like cases by 106%, which missed. The worst are its only two of transition metals: Ti(NMe2)4 with NH3 is ten million times too slow, for no known reason, and Fe(CO)4 with H2, which changes spin, 20,000 times too fast. Its 20 activation energies are off by 7 kJ/mol (42%), which missed. In that order CCSD(T), which lacks that Ti case, is off by 6%, 16%, elevenfold, eightfold and 21%. Four more cases have no calculated rate. Nearly all the rates are of silanes and germanes, and none is of Mo, W, Ru, Rh or Ir, nor of an exchange between centres, a silylation, an addition to an oxo or a transfer of O."], "members": [{"member": "TiCpCl3 + CH3 → TiCpCl2 + CH3Cl (Cp is cyclopentadienyl, C5H5)", "ωB97M-V": -29.5, "PW6B95-D3(BJ)": -14.0, "PBE0-D3(BJ)": -9.0, "r²SCAN-D4": 36.7}, {"member": "TiCpCl3 + GeH3 → TiCpCl2 + GeH3Cl (Cp is cyclopentadienyl, C5H5)", "ωB97M-V": -82.6, "PW6B95-D3(BJ)": -68.3, "PBE0-D3(BJ)": -63.3, "r²SCAN-D4": -29.3}, {"member": "TiCpCl3 + H → TiCpCl2 + HCl (Cp is cyclopentadienyl, C5H5)", "ωB97M-V": -105.8, "PW6B95-D3(BJ)": -88.0, "PBE0-D3(BJ)": -81.0, "r²SCAN-D4": -54.4}, {"member": "TiCpCl3 + SiCl3 → TiCpCl2 + SiCl4 (Cp is cyclopentadienyl, C5H5)", "note": "Its own record has doubts.", "ωB97M-V": -138.7, "PW6B95-D3(BJ)": -109.3, "PBE0-D3(BJ)": -104.6, "r²SCAN-D4": -71.5}, {"member": "TiCpCl3 + SiH3 → TiCpCl2 + SiH3Cl (Cp is cyclopentadienyl, C5H5)", "note": "Its own record has doubts.", "ωB97M-V": -136.2, "PW6B95-D3(BJ)": -113.9, "PBE0-D3(BJ)": -105.2, "r²SCAN-D4": -71.7}], "agreement": {"margin": 4.0, "all methods": {"on_each_member's_sign": {"agree": 4, "disagree": 1}, "on_each_pair's_order": {"agree": 9, "disagree": 0, "too_close_to_tell": 1}}, "PW6B95-D3(BJ) against ωB97M-V": {"on_each_member's_sign": {"agree": 5, "disagree": 0}, "on_each_pair's_order": {"agree": 9, "disagree": 0, "too_close_to_tell": 1}, "mean_difference": 19.9, "mean_absolute_difference_as_percent_of_the_mean_size": 20.2, "mean_absolute_difference_in_changes_between_members_as_percent_of_their_mean_size": 13.6}, "PBE0-D3(BJ) against ωB97M-V": {"on_each_member's_sign": {"agree": 5, "disagree": 0}, "on_each_pair's_order": {"agree": 9, "disagree": 0, "too_close_to_tell": 1}, "mean_difference": 25.9, "mean_absolute_difference_as_percent_of_the_mean_size": 26.3, "mean_absolute_difference_in_changes_between_members_as_percent_of_their_mean_size": 14.7}, "r²SCAN-D4 against ωB97M-V": {"on_each_member's_sign": {"agree": 4, "disagree": 1}, "on_each_pair's_order": {"agree": 9, "disagree": 0, "too_close_to_tell": 1}, "mean_difference": 60.5, "mean_absolute_difference_as_percent_of_the_mean_size": 61.4, "mean_absolute_difference_in_changes_between_members_as_percent_of_their_mean_size": 16.4}}}, {"quantity": "the enthalpy of the fastest path's highest saddle over the free reactants at 298 K, in kJ/mol", "methods_and_checks": ["Single points in def2-TZVPD in PySCF, on ωB97X-D3(BJ) structures (or in a few cases ωB97X-V's) that the learned potential OrbMol-v2 proposed, with harmonic thermal terms. Each is one reaction of free molecules in the gas, which was listed by rule, and the pair may react faster in another way. Against measurements on small molecules, ωB97M-V missed three of our five marks. Its reaction enthalpies are off by 7 kJ/mol on average (8%) in 27 cases with no transition metal, which passed, and by 20 (24%) in 14 with one, which missed. Its 16 rates of abstraction are off threefold on average, which passed. Its 12 other rates are off twentyfold, and their changes between like cases by 106%, which missed. The worst are its only two of transition metals: Ti(NMe2)4 with NH3 is ten million times too slow, for no known reason, and Fe(CO)4 with H2, which changes spin, 20,000 times too fast. Its 20 activation energies are off by 7 kJ/mol (42%), which missed. In that order CCSD(T), which lacks that Ti case, is off by 6%, 16%, elevenfold, eightfold and 21%. Four more cases have no calculated rate. Nearly all the rates are of silanes and germanes, and none is of Mo, W, Ru, Rh or Ir, nor of an exchange between centres, a silylation, an addition to an oxo or a transfer of O."], "members": [{"member": "TiCpCl3 + CH3 → TiCpCl2 + CH3Cl (Cp is cyclopentadienyl, C5H5)", "ωB97M-V": 43.7, "PW6B95-D3(BJ)": 27.7, "PBE0-D3(BJ)": 27.4, "r²SCAN-D4": 25.1}, {"member": "TiCpCl3 + GeH3 → TiCpCl2 + GeH3Cl (Cp is cyclopentadienyl, C5H5)", "ωB97M-V": 6.2, "PW6B95-D3(BJ)": -9.0, "PBE0-D3(BJ)": -9.1, "r²SCAN-D4": -9.2}, {"member": "TiCpCl3 + H → TiCpCl2 + HCl (Cp is cyclopentadienyl, C5H5)", "ωB97M-V": 27.4, "PW6B95-D3(BJ)": 16.0, "PBE0-D3(BJ)": 12.2, "r²SCAN-D4": -2.1}, {"member": "TiCpCl3 + SiCl3 → TiCpCl2 + SiCl4 (Cp is cyclopentadienyl, C5H5)", "note": "Its own record has doubts.", "ωB97M-V": -16.8, "PW6B95-D3(BJ)": -25.7, "PBE0-D3(BJ)": -22.5, "r²SCAN-D4": -15.0}, {"member": "TiCpCl3 + SiH3 → TiCpCl2 + SiH3Cl (Cp is cyclopentadienyl, C5H5)", "note": "Its own record has doubts.", "ωB97M-V": 2.0, "PW6B95-D3(BJ)": -9.7, "PBE0-D3(BJ)": -10.2, "r²SCAN-D4": -10.1}], "agreement": {"margin": 4.0, "all methods": {"on_each_member's_sign": {"agree": 2, "disagree": 1, "too_close_to_tell": 2}, "on_each_pair's_order": {"agree": 9, "disagree": 0, "too_close_to_tell": 1}}, "PW6B95-D3(BJ) against ωB97M-V": {"on_each_member's_sign": {"agree": 3, "disagree": 1, "too_close_to_tell": 1}, "on_each_pair's_order": {"agree": 9, "disagree": 0, "too_close_to_tell": 1}, "mean_difference": -12.6, "mean_absolute_difference_as_percent_of_the_mean_size": 65.8, "mean_absolute_difference_in_changes_between_members_as_percent_of_their_mean_size": 12.3}, "PBE0-D3(BJ) against ωB97M-V": {"on_each_member's_sign": {"agree": 3, "disagree": 1, "too_close_to_tell": 1}, "on_each_pair's_order": {"agree": 9, "disagree": 0, "too_close_to_tell": 1}, "mean_difference": -12.9, "mean_absolute_difference_as_percent_of_the_mean_size": 67.3, "mean_absolute_difference_in_changes_between_members_as_percent_of_their_mean_size": 16.6}, "r²SCAN-D4 against ωB97M-V": {"on_each_member's_sign": {"agree": 2, "disagree": 1, "too_close_to_tell": 2}, "on_each_pair's_order": {"agree": 9, "disagree": 0, "too_close_to_tell": 1}, "mean_difference": -14.8, "mean_absolute_difference_as_percent_of_the_mean_size": 80.5, "mean_absolute_difference_in_changes_between_members_as_percent_of_their_mean_size": 47.2}}}]}